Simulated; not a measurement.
{"formula": "La2RuRh3Ge4", "space_group": "P-4m2", "property": "plasma frequency and Fermi velocity", "method": {"name": "r²SCAN", "program": "The DFT code and BoltzTraP2 26.3.1", "known_error": "In our tests on 28 metals, its plasma frequencies missed the measured ones by 13% in the median and were mostly too high, most of all in the magnets Fe and FeSn, at 1.7 and 2.6 times the measured."}, "notes": ["BoltzTraP2 interpolated the bands from 4752 irreducible k-points. The sums over the Fermi surface are at 300 K, without spin–orbit coupling. The plasma frequency is Drude's, unscreened. All electrons are taken to have one mean free path λ, which isn't calculated. Correlations that make electrons heavier are left out."], "structure": {"cell": {"a": 4.222, "c": 10.489}, "sites": [["La", "2g", 0, 0.5, 0.247], ["Ru", "1a", 0, 0, 0], ["Rh", "1b", 0.5, 0.5, 0], ["Rh", "1c", 0.5, 0.5, 0.5], ["Rh", "1d", 0, 0, 0.5], ["Ge", "2g", 0, 0.5, 0.622], ["Ge", "2g", 0, 0.5, 0.8827]], "relaxed_in": "r²SCAN", "starting_structure": "a guess, made by putting other elements into another crystal's structure, and relaxing or resizing it with learned potentials"}, "values": {"plasma_frequency_eV": 3.28, "rms_fermi_velocity_1e5_m_per_s": 4.35, "resistivity_times_mean_free_path_1e-16_ohm_m2": 20.8, "lowest_plasma_frequency_eV": 2.87, "highest_plasma_frequency_eV": 3.98, "resistivity_times_mean_free_path_along_best_axis_1e-16_ohm_m2": 15.5, "resistivity_times_mean_free_path_along_worst_axis_1e-16_ohm_m2": 25.0}, "ground_state": {"method": "r²SCAN", "program": "dft", "energy_above_hull_meV_per_atom": 0, "magnetic_order": "none"}, "notes_on_the_results": {"notes": ["The plasma frequency is 2.87 eV in the ab plane and 3.98 along c, with a root mean square of 3.28. On their own k-mesh, these sums have 0.41 states per eV and atom at the Fermi level.", "The resistivity times λ is 25.0 × 10⁻¹⁶ Ω m² in the ab plane and 15.5 along c, with a harmonic mean of 20.8."]}, "run_times": {"this_property": ["r²SCAN single point with band energies (10 atoms, 256 k-points, bands at 50 k-points): 25 s on 4 vCPUs (AMD EPYC).", "r²SCAN single point with band energies, 14 runs (10 atoms, 256 k-points): from 13 s (bands at 126 k-points) to 77 s (bands at 1,188 k-points) on 16 vCPUs, summing to 8.4 min.", "BoltzTraP2, band interpolation and Boltzmann transport, 5 runs (10 atoms, 7 bands): from 4 s (50 irreducible k-points) to 35 s (1,768 irreducible k-points) on 4 vCPUs (AMD EPYC), summing to 57 s.", "BoltzTraP2, band interpolation and Boltzmann transport (10 atoms, 7 bands, 4,752 irreducible k-points): 1.9 min on 32 vCPUs (AMD EPYC).", "Together these used 3.3 vCPU-hours."]}}